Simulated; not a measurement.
{"formula": "La2MgTe4", "space_group": "I-42d", "property": "surface energy and band edges", "of": {"face": "(0 0 1)", "termination": "half a plane of La, with 2 Te at 0.70 Å beneath it as cut"}, "method": {"name": "r²SCAN+rVV10 on a slab", "program": "dft"}, "notes": ["The cut leaves half of one plane on each side, and a face that ends in a whole plane can have very different values.", "The slab is bare and stoichiometric. A learned potential (PET-OMat) chose its cut and starting positions, from which r²SCAN+rVV10 relaxed it, with its middle held.", "The values leave out spin–orbit coupling.", "The remaining notes are on the crystal's structure and ground state.", "The gap in r²SCAN+rVV10 is typically 20 to 30% too narrow, by our tests.", "With spin–orbit coupling a gap in r²SCAN+rVV10 is usually too narrow, so it needn't be nearer the real one than the gap without."], "caution": "Some of these results are doubtful; see the notes after them.", "values": {"surface_energy_J_per_m2": null, "ionisation_energy_eV": null, "electron_affinity_eV": null}, "structure": {"cell": {"a": 9.357, "c": 10.041}, "sites": [["Mg", "4a", 0, 0, 0], ["La", "8d", 0.379, 0.25, 0.125], ["Te", "16e", 0.0692, 0.1986, 0.3058]], "relaxed_in": "r²SCAN+rVV10", "starting_structure": "a guess, made by putting other elements into a known structure and scaling its cell", "slab": {"atoms": 42, "thickness_A": 15.1, "surface_cell": {"a": 9.36, "b": 9.36, "gamma": 90.0}}}, "ground_state": {"method": "r²SCAN+rVV10", "program": "dft", "energy_above_hull_meV_per_atom": 87, "magnetic_order": "none"}, "notes_on_the_results": {"notes": ["More than 3.5 Å below the face, neighbouring atoms move 1.4 Å against each other as the slab relaxes, so it may no longer be a piece of this crystal. So its figures are unreliable, and none is given as a value.", "The cut breaks 13.7 La–Te (3.15 to 3.51 Å) bonds per nm², besides 4.6 Mg–Te (3.65 Å) contacts, for the two new faces together."], "on_the_method": {"known_error": "None applies, since it gives no value."}}, "run_times": {"this_property": ["The learned potential PET-OMat, first guess at the structure, which DFT may not use (14 atoms): 8 s on 4 vCPUs (AMD EPYC).", "The learned potential PET-OMat, screening and relaxations of candidate slabs, 4 runs (at most 128 atoms): from 1.9 min (1 face) to 12 min (12 faces) on 16 vCPUs (AMD EPYC), summing to 19 min.", "r²SCAN+rVV10 single point, 35 runs: from 11 s (28 atoms, 24 k-points) to 7.0 min (84 atoms, 28 k-points, cell with vacuum) on 16 vCPUs, summing to 67 min.", "r²SCAN+rVV10 single point, 4 runs (14 atoms): from 19 s (42 k-points) to 39 s (45 k-points) on 4 vCPUs, summing to 2.0 min.", "r²SCAN+rVV10 relaxation in a fixed cell, 9 runs (cell with vacuum): from 22 s (28 atoms, 4 k-points, 5 steps) to 8.5 min (112 atoms, 6 k-points, 10 steps) on 16 vCPUs, summing to 19 min.", "r²SCAN+rVV10 single point with band energies, 4 runs (cell with vacuum): from 92 s (42 atoms, 9 k-points, bands at 20 k-points) to 6.1 min (84 atoms, 6 k-points, bands at 17 k-points) on 16 vCPUs (AMD EPYC), summing to 18 min.", "r²SCAN+rVV10 single point with band energies, 2 runs (14 atoms, bands at 1 k-point): 6 s (16 k-points) and 20 s (32 k-points) on 4 vCPUs.", "HSE06 single point with band energies (14 atoms, 32 k-points, bands at 1 k-point): 34 s on 16 vCPUs (AMD EPYC).", "HSE06 single point, 2 runs (56 atoms, 2 k-points, cell with vacuum): 78 s to 3.9 min each on 16 vCPUs.", "Together these used 34 vCPU-hours.", "These runs were for 10 cuts of its faces together."]}}